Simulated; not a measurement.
{"material": "Fm-3m TaC(100) on F-43m GaAs(110)", "family": "metals on semiconductors and insulators", "design": {"substrate": "GaAs", "film": "TaC", "fit": 1}, "method": "One abrupt interface between two stoichiometric slabs in vacuum, at 0 K, with the film strained to the substrate. Indices are on the axes of each space group's standard setting. Each crystal was relaxed beforehand in r²SCAN+rVV10 in VASP. The learned potential PET-MAD ranked its faces and endings, and with D3 chose the arrangement, and but for magnetic metals and some other magnets set the film's thinning and inner displacements and each slab's far face, which DFT holds as they are. r²SCAN+rVV10 in our DFT code (PAW, 480 eV, dipole correction) relaxed up to 6 Å on each side of the interface, and the same atoms of each slab alone, for up to three pairs of endings. The values are those of the pair with the highest work of separation less the cost of its two cuts, which is the potential's less what the bare slabs gain in DFT. Band edges are those of the unstrained bulk crystals in HSE06, plus any spin–orbit shift from r²SCAN in VASP, lined up by the atoms' potentials in each slab's middle, and followed to the interface along any field there.", "check_against_measurements": {"summary": "The barriers were compared with published measurements on 249 pairs, whatever face was measured and with a pair's two barriers related by its measured gap, and were 0.45 eV off for electrons and 0.53 for holes (root mean square), with the largest misses on wide gaps. Their differences between two substrates under one metal beat predicting none, though for electrons only narrowly without the gaps of over 5 eV, but those between two metals on one substrate didn't: they were 0.44 eV off against 0.38, though 70% of those measured at 0.2 eV or more had the right sign. The works were compared with those of 62 pairs, mostly from liquid drops on ceramics or glass and then raised by 28% (the median by which the solid metals' calculated surface energies exceed their liquids' measured surface tensions), and were 0.76 J/m² too high on average, most of all on nitrides, SiC and diamond, and their differences were worse than predicting none (1.04 against 0.54 J/m²). The dipole is unchecked. Where two metals' barriers were calculated to differ by 0.65 eV or more, the measured difference was typically a third of that, so a ranking of metals is the calculation's, and may not hold in real contacts. The 25 electron barriers that were calculated at 0.6 eV or less, with 1.5 eV or more for holes, were 0.5 eV too low on average. About a fifth of the library was added after this comparison: most of its magnets, ordered alloys and semimetals, every crystal of over 24 atoms, and those with Pr, Nd or a noble gas. Eleven electron barriers with those metals, seven of them Cr's, were then 0.77 eV off, or 0.43 without Cr on BN, which was 2.2 eV too low. Three more were stopped unfinished.", "properties": {"electron barrier": {"bar": "missed, with an error in a change of substrate of 0.63 eV, against a bar of 0.40 and 1.31 for predicting no change", "least_change_taken_as_resolved": "0.65 eV"}, "hole barrier": {"bar": "missed, with an error in a change of substrate of 0.80 eV, against a bar of 0.40 and 1.71 for predicting no change", "least_change_taken_as_resolved": "0.8 eV"}}, "failed": {"a barrier's change between two metals on one substrate": "an error of 0.44 eV, against a bar of 0.40 and 0.38 for predicting no change", "work of separation": "an error in a change of 1.04 J/m², against a bar of 0.45 and 0.54 for predicting no change"}}, "warnings": ["Nothing tests how far the two crystals would react in time, or whether this interface could be grown. Other faces, endings or oxygen contents can give very different values."], "caution": "Some of these results are doubtful; see the notes after them.", "substrate": {"formula": "GaAs", "space_group": "F-43m", "lattice_lengths_A": [5.65, 5.65, 5.65], "face": "(110)", "cells_in_the_ending": 1, "outer_planes_before_relaxing": "GaAs, GaAs at 2.0 Å", "on_the_relaxed_bare_face": "each element's outermost atom lies at a depth of 0.0 Å for As and 0.7 Å for Ga", "hse06_gap_eV": 1.31, "r2scan_rvv10_gap_without_spin_orbit_coupling_eV": 1.02, "spin_orbit_coupling_included": true, "bare_ionisation_energy_eV": 5.17, "bare_electron_affinity_eV": 3.86}, "film": {"formula": "TaC", "space_group": "Fm-3m", "lattice_lengths_A": [4.455, 4.455, 4.455], "face": "(100)", "cells_in_the_ending": 1, "outer_planes_before_relaxing": "TaC, TaC at 2.2 Å", "on_the_relaxed_bare_face": "each element's outermost atom lies at a depth of 0.0 Å for C and 0.2 Å for Ta", "note": "The lattice lengths are the unstrained crystal's, and the bare levels the strained film's.", "bare_work_function_eV": 3.7}, "fit": "9 cells of TaC(100) on 4 of GaAs(110), with [01-2] along [1-1-1], in 90.3 Å² and 204 atoms; the film is strained by +3.5% and −2.4% in the plane and +0.0% along its normal", "values": {"electron_barrier_eV": 0.93, "hole_barrier_eV": 0.38, "work_of_separation_J_per_m2": 0.92, "shortest_distance_across_A": 2.73, "interface_dipole_eV": -1.08}, "standard_errors": {}, "definitions": {"electron_barrier_eV": "The substrate's conduction edge less the Fermi level.", "hole_barrier_eV": "The Fermi level less the substrate's valence edge.", "work_of_separation_J_per_m2": "The energy to part the interface into two relaxed slabs, with the film still strained.", "shortest_distance_across_A": "The shortest distance between an atom of the substrate and one of the film.", "interface_dipole_eV": "How far joining raises the film's levels against the substrate's, from where a common vacuum level puts them."}, "search": ["the learned potential PET-MAD, with D3's dispersion, relaxed 32 placings, and has a work of separation of 0.84 J/m² for this one", "GaAs ends, before relaxing and in one cell of its face, in GaAs, GaAs at 2.0 Å", "TaC ends, before relaxing and in one cell of its face, in TaC, TaC at 2.2 Å"], "other_endings": [], "bonding": "shortest distance across 2.73 Å (Ta–As, the film's atom first); contacts within 1.17 times their covalent radii and 0.7 Å of both atoms' shortest: Ta–As 5.5 per nm² at 2.73–3.20 Å, Ta–Ga 3.3 per nm² at 2.77–3.24 Å", "structure": {"cell_A": [[7.99, 5.65, 0.0], [-7.99, 5.65, 0.0], [0.0, 0.0, 50.4]], "symbols": "Ga As Ga As Ga As Ga As Ga As Ga As Ga As Ga As Ga As Ga As Ga As Ga As Ga As Ga As Ga As Ga As Ga As Ga As Ga As Ga As Ga As Ga As Ga As Ga As Ga As Ga As Ga As Ga As Ga As Ga As Ga As Ga As Ga As Ga As Ga As Ga As Ga As Ga As Ga As Ga As Ga As Ga As Ga As Ga As Ga As Ga As Ga As Ga As Ta C Ta C Ta C Ta C Ta C Ta C Ta C Ta C Ta C Ta C Ta C Ta C Ta C Ta C Ta C Ta C Ta C Ta C Ta C Ta C Ta C Ta C Ta C Ta C Ta C Ta C Ta C Ta C Ta C Ta C Ta C Ta C Ta C Ta C Ta C Ta C Ta C Ta C Ta C Ta C Ta C Ta C Ta C Ta C Ta C Ta C Ta C Ta C Ta C Ta C Ta C Ta C Ta C Ta C", "substrate_atoms": 96, "positions_from_the_learned_potential_A": [[-2.0, 8.07, 7.91], [-4.0, 6.88, 7.24], [-4.0, 5.66, 9.39], [5.99, 4.25, 9.49], [-2.0, 8.46, 11.49], [-4.0, 7.04, 11.46], [-3.99, 5.65, 13.47], [5.99, 4.24, 13.47], [-2.0, 8.47, 15.47], [-3.99, 7.06, 15.47], [-3.99, 5.65, 17.47], [5.99, 4.24, 17.47], [-2.0, 8.47, 19.47], [-3.99, 7.06, 19.47], [-3.99, 5.65, 21.46], [5.99, 4.24, 21.46], [-2.0, 8.47, 23.46], [-3.99, 7.06, 23.46], [-3.98, 5.67, 25.46], [5.98, 4.28, 25.43], [-1.96, 8.47, 27.36], [-3.99, 7.1, 27.46], [-4.03, 5.48, 29.27], [-2.12, 9.6, 29.55], [1.99, 2.42, 7.91], [-0.01, 1.23, 7.24], [-0.0, 0.01, 9.39], [1.99, 4.25, 9.49], [2.0, 2.81, 11.49], [-0.0, 1.39, 11.46], [0.0, 0.0, 13.47], [2.0, 4.24, 13.47], [2.0, 2.82, 15.47], [-0.0, 1.41, 15.47], [0.0, 0.0, 17.47], [2.0, 4.24, 17.47], [2.0, 2.82, 19.47], [0.0, 1.41, 19.47], [-0.0, 0.0, 21.46], [2.0, 4.24, 21.46], [2.0, 2.82, 23.46], [-0.0, 1.41, 23.46], [0.01, 0.01, 25.48], [1.99, 4.21, 25.47], [1.98, 2.81, 27.5], [-0.01, 1.37, 27.55], [0.04, 11.14, 29.5], [1.83, 4.34, 29.38], [1.99, 8.07, 7.91], [-0.01, 6.88, 7.24], [-0.0, 5.66, 9.39], [-6.0, 4.25, 9.49], [2.0, 8.46, 11.49], [-0.0, 7.04, 11.46], [0.0, 5.65, 13.47], [-5.99, 4.24, 13.47], [2.0, 8.47, 15.47], [-0.0, 7.06, 15.47], [-0.0, 5.65, 17.47], [2.0, 9.89, 17.47], [2.0, 8.47, 19.47], [0.0, 7.06, 19.47], [-0.0, 5.65, 21.46], [2.0, 9.89, 21.46], [2.0, 8.47, 23.46], [0.0, 7.06, 23.46], [-0.01, 5.6, 25.41], [-5.97, 4.26, 25.43], [2.0, 8.42, 27.35], [0.0, 7.09, 27.31], [-0.09, 5.91, 29.41], [1.96, 9.68, 29.4], [-2.0, 2.42, 7.91], [3.99, 6.88, 7.24], [3.99, 5.66, 9.39], [-2.0, 4.25, 9.49], [-2.0, 2.81, 11.49], [3.99, 7.04, 11.46], [3.99, 5.65, 13.47], [-2.0, 4.24, 13.47], [-2.0, 2.82, 15.47], [3.99, 7.06, 15.47], [3.99, 5.65, 17.47], [-2.0, 4.24, 17.47], [-2.0, 2.82, 19.47], [3.99, 7.06, 19.47], [3.99, 5.65, 21.46], [-2.0, 4.24, 21.46], [-2.0, 2.82, 23.46], [3.99, 7.06, 23.46], [3.97, 5.66, 25.48], [-2.01, 4.21, 25.46], [-1.98, 2.8, 27.47], [4.01, 7.06, 27.51], [3.98, 5.43, 29.35], [-1.95, 4.27, 29.36], [-0.69, 8.8, 42.95], [-0.25, 6.6, 43.16], [1.53, 9.11, 40.81], [-0.69, 8.79, 40.89], [-0.69, 8.79, 38.64], [6.85, 5.34, 38.64], [1.53, 9.11, 36.42], [-0.69, 8.79, 36.45], [-0.68, 8.79, 34.24], [1.54, 9.11, 34.19], [1.58, 9.08, 32.03], [-0.63, 8.77, 31.98], [-2.47, 6.29, 42.95], [-2.02, 4.09, 43.16], [-0.25, 6.6, 40.81], [-2.47, 6.28, 40.89], [-2.47, 6.28, 38.64], [-2.91, 8.48, 38.64], [-0.24, 6.6, 36.43], [-2.47, 6.29, 36.44], [-2.46, 6.28, 34.22], [-0.26, 6.59, 34.2], [-0.26, 6.62, 32.06], [-2.48, 6.31, 31.91], [-4.24, 3.77, 42.95], [4.19, 7.22, 43.16], [-2.02, 4.09, 40.81], [-4.24, 3.77, 40.89], [-4.24, 3.77, 38.64], [-4.69, 5.97, 38.64], [-2.02, 4.09, 36.42], [-4.24, 3.77, 36.45], [-4.23, 3.8, 34.26], [-2.02, 4.09, 34.2], [-2.0, 4.04, 32.03], [-4.21, 3.76, 32.0], [4.64, 5.03, 42.95], [-2.91, 8.48, 43.16], [6.85, 5.34, 40.81], [4.63, 5.03, 40.89], [4.63, 5.03, 38.64], [4.19, 7.22, 38.64], [6.86, 5.34, 36.41], [4.63, 5.03, 36.44], [4.62, 5.01, 34.25], [6.84, 5.34, 34.17], [6.83, 5.36, 32.05], [4.6, 5.07, 31.92], [2.86, 2.52, 42.95], [-4.68, 5.97, 43.16], [-2.91, 8.48, 40.81], [2.86, 2.51, 40.89], [2.86, 2.52, 38.64], [2.41, 4.71, 38.64], [-2.91, 8.48, 36.41], [2.86, 2.52, 36.44], [2.89, 2.55, 34.23], [-2.89, 8.49, 34.16], [-2.87, 8.49, 32.03], [2.89, 2.5, 31.94], [-6.9, 5.66, 42.95], [1.53, 9.11, 43.16], [-4.69, 5.97, 40.81], [-6.91, 5.65, 40.89], [-6.91, 5.65, 38.64], [0.64, 2.2, 38.64], [-4.68, 5.97, 36.41], [-6.91, 5.66, 36.43], [-6.93, 5.61, 34.23], [-4.7, 5.98, 34.18], [-4.69, 6.01, 32.09], [-6.91, 5.68, 31.89], [1.97, 6.91, 42.95], [2.42, 4.71, 43.16], [4.19, 7.22, 40.81], [1.97, 6.91, 40.89], [1.97, 6.91, 38.64], [1.53, 9.11, 38.64], [4.19, 7.23, 36.41], [1.97, 6.91, 36.44], [1.94, 6.9, 34.23], [4.18, 7.22, 34.19], [4.17, 7.24, 32.13], [1.98, 6.91, 31.92], [0.2, 4.4, 42.95], [0.64, 2.2, 43.16], [2.41, 4.71, 40.81], [0.19, 4.4, 40.89], [0.2, 4.4, 38.64], [-0.25, 6.6, 38.64], [2.42, 4.71, 36.41], [0.19, 4.4, 36.45], [0.19, 4.42, 34.26], [2.41, 4.71, 34.18], [2.4, 4.69, 32.0], [0.19, 4.38, 32.01], [-1.58, 1.89, 42.95], [6.86, 5.34, 43.16], [0.64, 2.2, 40.81], [-1.58, 1.89, 40.89], [-1.58, 1.89, 38.64], [-2.02, 4.09, 38.64], [0.64, 2.2, 36.41], [-1.58, 1.89, 36.44], [-1.58, 1.89, 34.24], [0.65, 2.19, 34.18], [0.64, 2.21, 32.12], [-1.58, 1.88, 31.93]], "relaxed_positions_A": [[-2.0, 8.07, 7.91], [-4.0, 6.88, 7.24], [-4.0, 5.66, 9.39], [5.99, 4.25, 9.49], [-2.0, 8.46, 11.49], [-4.0, 7.04, 11.46], [-3.99, 5.65, 13.47], [5.99, 4.24, 13.47], [-2.0, 8.47, 15.47], [-3.99, 7.06, 15.47], [-3.99, 5.65, 17.47], [5.99, 4.24, 17.47], [-2.0, 8.47, 19.47], [-3.99, 7.06, 19.47], [-3.99, 5.65, 21.46], [5.99, 4.24, 21.46], [-2.0, 8.47, 23.46], [-3.99, 7.06, 23.46], [-4.0, 5.66, 25.47], [5.98, 4.25, 25.45], [-2.0, 8.42, 27.39], [-4.02, 7.03, 27.5], [-4.09, 5.58, 29.5], [-2.14, 9.66, 29.57], [1.99, 2.42, 7.91], [-0.01, 1.23, 7.24], [-0.0, 0.01, 9.39], [1.99, 4.25, 9.49], [2.0, 2.81, 11.49], [-0.0, 1.39, 11.46], [0.0, 0.0, 13.47], [2.0, 4.24, 13.47], [2.0, 2.82, 15.47], [0.0, 1.41, 15.47], [0.0, 0.0, 17.47], [2.0, 4.24, 17.47], [2.0, 2.82, 19.47], [0.0, 1.41, 19.47], [0.0, 0.0, 21.46], [2.0, 4.24, 21.46], [2.0, 2.82, 23.46], [0.0, 1.41, 23.46], [-0.01, 0.0, 25.46], [1.97, 4.2, 25.49], [2.0, 2.8, 27.54], [-0.03, 1.39, 27.52], [-0.04, 10.91, 29.18], [1.88, 4.33, 29.47], [1.99, 8.07, 7.91], [-0.01, 6.88, 7.24], [-0.0, 5.66, 9.39], [-6.0, 4.25, 9.49], [2.0, 8.46, 11.49], [-0.0, 7.04, 11.46], [0.0, 5.65, 13.47], [-5.99, 4.24, 13.47], [2.0, 8.47, 15.47], [0.0, 7.06, 15.47], [0.0, 5.65, 17.47], [2.0, 9.89, 17.47], [2.0, 8.47, 19.47], [0.0, 7.06, 19.47], [0.0, 5.65, 21.46], [2.0, 9.89, 21.46], [2.0, 8.47, 23.46], [0.0, 7.06, 23.46], [-0.02, 5.61, 25.42], [-6.0, 4.25, 25.45], [1.92, 8.42, 27.39], [-0.04, 7.03, 27.38], [-0.1, 5.86, 29.52], [1.96, 9.65, 29.46], [-2.0, 2.42, 7.91], [3.99, 6.88, 7.24], [3.99, 5.66, 9.39], [-2.0, 4.25, 9.49], [-2.0, 2.81, 11.49], [3.99, 7.04, 11.46], [3.99, 5.65, 13.47], [-2.0, 4.24, 13.47], [-2.0, 2.82, 15.47], [3.99, 7.06, 15.47], [3.99, 5.65, 17.47], [-2.0, 4.24, 17.47], [-2.0, 2.82, 19.47], [3.99, 7.06, 19.47], [3.99, 5.65, 21.46], [-2.0, 4.24, 21.46], [-2.0, 2.82, 23.46], [3.99, 7.06, 23.46], [3.96, 5.63, 25.43], [-2.02, 4.22, 25.47], [-1.98, 2.87, 27.53], [4.0, 7.14, 27.38], [3.95, 5.37, 28.98], [-2.01, 4.3, 29.46], [-0.59, 8.82, 43.11], [-0.15, 6.62, 43.33], [1.62, 9.13, 40.98], [-0.6, 8.82, 41.06], [-0.6, 8.82, 38.81], [6.95, 5.37, 38.81], [1.63, 9.14, 36.56], [-0.59, 8.82, 36.61], [-0.58, 8.8, 34.38], [1.63, 9.13, 34.35], [1.64, 9.13, 32.17], [-0.56, 8.82, 32.15], [-2.37, 6.31, 43.11], [-1.92, 4.11, 43.33], [-0.15, 6.62, 40.98], [-2.37, 6.31, 41.06], [-2.37, 6.31, 38.81], [-2.82, 8.51, 38.81], [-0.15, 6.62, 36.58], [-2.37, 6.31, 36.61], [-2.36, 6.3, 34.38], [-0.15, 6.62, 34.35], [-0.17, 6.63, 32.19], [-2.36, 6.33, 32.1], [-4.14, 3.8, 43.11], [4.29, 7.25, 43.33], [-1.93, 4.11, 40.98], [-4.15, 3.8, 41.06], [-4.15, 3.8, 38.81], [-4.59, 6.0, 38.81], [-1.93, 4.11, 36.57], [-4.15, 3.8, 36.62], [-4.15, 3.82, 34.39], [-1.93, 4.12, 34.36], [-1.92, 4.05, 32.17], [-4.13, 3.79, 32.16], [4.73, 5.06, 43.11], [-2.81, 8.51, 43.33], [6.95, 5.37, 40.98], [4.73, 5.05, 41.06], [4.73, 5.05, 38.81], [4.29, 7.25, 38.81], [6.94, 5.37, 36.55], [4.73, 5.06, 36.62], [4.71, 5.05, 34.39], [6.96, 5.37, 34.34], [6.94, 5.39, 32.25], [4.71, 5.07, 32.15], [2.96, 2.55, 43.11], [-4.59, 6.0, 43.33], [-2.82, 8.51, 40.98], [2.95, 2.54, 41.06], [2.95, 2.54, 38.81], [2.51, 4.74, 38.81], [-2.81, 8.52, 36.56], [2.96, 2.54, 36.61], [2.98, 2.54, 34.39], [-2.8, 8.51, 34.34], [-2.78, 8.54, 32.19], [2.97, 2.54, 32.12], [-6.81, 5.68, 43.11], [1.63, 9.14, 43.33], [-4.59, 6.0, 40.98], [-6.81, 5.68, 41.06], [-6.81, 5.68, 38.81], [0.74, 2.23, 38.81], [-4.59, 6.0, 36.57], [-6.81, 5.69, 36.61], [-6.8, 5.66, 34.38], [-4.58, 6.0, 34.35], [-4.57, 6.05, 32.22], [-6.81, 5.7, 32.09], [2.07, 6.94, 43.11], [2.51, 4.74, 43.33], [4.29, 7.25, 40.98], [2.07, 6.94, 41.06], [2.07, 6.94, 38.81], [1.62, 9.13, 38.81], [4.29, 7.25, 36.56], [2.07, 6.93, 36.61], [2.04, 6.95, 34.38], [4.28, 7.25, 34.34], [4.27, 7.24, 32.27], [2.08, 6.94, 32.09], [0.29, 4.43, 43.11], [0.74, 2.23, 43.33], [2.51, 4.74, 40.98], [0.29, 4.43, 41.06], [0.29, 4.43, 38.81], [-0.15, 6.62, 38.81], [2.52, 4.73, 36.56], [0.29, 4.42, 36.62], [0.29, 4.46, 34.39], [2.5, 4.75, 34.35], [2.52, 4.71, 32.19], [0.28, 4.41, 32.18], [-1.48, 1.92, 43.11], [6.95, 5.37, 43.33], [0.74, 2.23, 40.98], [-1.49, 1.91, 41.06], [-1.48, 1.92, 38.81], [-1.93, 4.11, 38.81], [0.73, 2.23, 36.55], [-1.48, 1.91, 36.61], [-1.48, 1.93, 34.39], [0.74, 2.23, 34.34], [0.74, 2.23, 32.26], [-1.48, 1.9, 32.07]], "largest_force_eV_per_A": 0.069}, "notes_on_the_results": {"known_limit": "Against measurements of liquid metals on crystals with a gap, this method's works of separation did worse than predicting no change. They are those of ideal, clean faces, and can be many times the measured ones, above all on diamond, SiC and nitrides. Our DFT code often warns that a k-mesh, which is shifted off Γ, lacks the crystal's symmetry. For 107 bulk crystals with that warning, the HSE06 gaps were within 0.1 eV of VASP's. Its effect on the slabs is untested. "}, "run_times": ["structure search with the learned potential PET-MAD and D3 (204 atoms): 339 s on 16 vCPUs (AMD EPYC).", "r²SCAN+rVV10 potentials and edges of a bulk crystal in our DFT code (2 atoms): 9 s on 16 vCPUs (Intel Xeon).", "HSE06 band edges of a bulk crystal in our DFT code (2 atoms): 11 s on 16 vCPUs (Intel Xeon).", "r²SCAN+rVV10 relaxation of a slab in our DFT code, 3 runs (96 to 204 atoms): 54 to 1,408 s each on 16 vCPUs (AMD EPYC).", "r²SCAN+rVV10 single point of a slab in our DFT code (204 atoms): 298 s on 60 vCPUs (AMD EPYC).", "r²SCAN+rVV10 single point of a slab in our DFT code, 2 runs (96 to 108 atoms): 140 to 169 s each on 16 vCPUs (AMD EPYC)."]}